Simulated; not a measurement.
{"formula": "CsAuCmTe3", "space_group": "Cmcm", "property": "Bader charges", "method": {"name": "r²SCAN+rVV10, with Bader's analysis of the density", "program": "our DFT code", "known_error": "In our tests on over 100 crystals, our DFT code's and VASP's mean charges of an element differed by 0.01 e in the median, and by about 0.3 e at most, in perchlorates, where our DFT code's match a calculation with all the electrons."}, "notes": ["Sites are numbered by element in the order of the structure's list, and are given only where an element's atoms differ by 0.05 e or more.", "A Bader charge is not an oxidation state: in a salt it's usually smaller, and in an alloy it also counts how the atoms share the space.", "Our own script averages the atoms' charges, and gives any maximum of the density on a bond between two like atoms of a non-metal or metalloid to those atoms.", "Electrons between the atoms, as in an electride, count as an atom's unless the density has a maximum there.", "The values leave out spin–orbit coupling.", "The remaining notes are on the crystal's structure and ground state.", "Nearly all the compounds of Cm from which the hull is built are copies of like elements' compounds, so a missing competing phase is likelier than usual.", "A non-collinear magnetic order, of which none was calculated, may be lower."], "caution": "The crystal's structure or ground state is in some doubt; see the notes after the results.", "values": {"mean_charges_e": {"Cs": 0.77, "Au": -0.38, "Cm": 1.6, "Te": -0.66}, "charges_of_unlike_sites_e": {"Te1": -0.5, "Te2": -0.75}, "mean_basin_volumes_Å3": {"Cs": 38.1, "Au": 26.3, "Cm": 20.9, "Te": 42.2}}, "structure": {"cell": {"a": 4.289, "b": 17.337, "c": 11.395}, "sites": [["Cs", "4c", 0, 0.2507, 0.25], ["Au", "4c", 0, 0.5358, 0.25], ["Cm", "4a", 0, 0, 0], ["Te", "4c", 0, 0.9329, 0.25], ["Te", "8f", 0, 0.3743, 0.552]], "relaxed_in": "r²SCAN+rVV10", "starting_structure": "a guess, made by putting other elements into another crystal's structure, with its cell estimated from like compounds, by learned potentials and a fit to DFT's volumes"}, "ground_state": {"method": "r²SCAN+rVV10", "program": "our DFT code", "energy_above_hull_meV_per_atom": 42, "magnetic_order": "antiferromagnetic"}, "notes_on_the_results": {"notes": ["The remaining notes are on the crystal's structure and ground state.", "r²SCAN+rVV10 can choose the wrong magnetic order in a metal."]}, "run_times": {"this_property": ["Our DFT code, r²SCAN+rVV10 single point with Bader charges (24 atoms, 160 k-points, spin-polarised): 6.6 min on 16 vCPUs (Intel Xeon)."]}}